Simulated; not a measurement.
{"series": "Clusters of 4 atoms on bare TiN(111), ending in Ti", "what_changes": "the metal", "about": "These values are gathered from the members' own records, and the series may have further members that aren't given here. A pair of members is compared in the methods that have both. The methods disagree on it if two put it in opposite orders, each by more than any stated margin, and it's otherwise too close to tell if one is within that margin. Signs are counted likewise. A percentage is null where the mean size is within the margin. Agreement between methods doesn't show that they're right.", "quantities": [{"quantity": "heaped less flat, for the whole cluster (positive if flat is lower), in eV", "methods_and_checks": ["Slab DFT in our DFT code, on the lowest flat and heaped clusters that a search with learned potentials and DFT found. Each semilocal method relaxed those, and any hybrid's or VASP's values are single points. A positive binding is a gain. One that breaks or much stretches a bond of the slab counts as reacted, and is used only where no other was found, or where most clusters react. A cluster is heaped if an atom sits on top of others, or stands over 1.2 Å above one and clearly further from the slab, so an upright one counts. Any other is called flat, and can be tilted, puckered or even three-dimensional. Either may be a saddle. This method missed our own marks against measurements. In r²SCAN+rVV10, dimers' binding on metals had a median error of 47% (0.09 eV; always guessing the measured median gives 34%), too strong in 6 of 14, with the right sign in 10 of 11 changes over 0.1 eV. Lone atoms' binding, nearly all on metals, had a median error of 26% (0.53 eV; always guessing the measured median gives 15%), too strong in 21 of 26, with the right sign in 48 of 62 changes over 0.1 eV. Whether the flat cluster of six is the lower gave the observed wetting in 50 of 59 pairs, and wrongly said 'wets' in 9 and 'does not wet' in 0, while guessing that metals alone are wetted gets 50. No nitride, silica or passivated face was among these. The search can miss a form's lowest cluster, and the slab, its mesh or a sheet's cell can be too small. A search of twice the effort from another seed, on 25 random pairs whose surface mostly stays intact, ended over 0.1 eV lower for 8 of 129 structures and as much higher for 1 (by at most 1.2 eV, or 11% of that one's binding against free atoms). It found 6 forms that the first hadn't, and missed 3. With a denser mesh (and a metal one layer thicker) or a wider sheet, the binding per atom of 12 clusters of four against free atoms moved by at most 0.09 eV (2%). Heaped less flat moved by at most 0.11 eV (10% of its mean size), but for one case whose new search missed the lowest heap, by 2.0 eV."], "members": [{"member": "Ag", "note": "Its own record lists doubts.", "PBEsol": 1.29, "r²SCAN+rVV10": 1.25, "RPBE": 0.98}, {"member": "Al", "note": "Its own record lists doubts.", "PBEsol": 1.55, "r²SCAN+rVV10": 1.46, "RPBE": 1.22}, {"member": "Au", "note": "Its own record lists doubts.", "PBEsol": 1.51, "r²SCAN+rVV10": 1.55, "RPBE": 1.32}, {"member": "Co", "note": "Its own record lists doubts.", "PBEsol": 1.63, "r²SCAN+rVV10": 1.62, "RPBE": 1.45}, {"member": "Cu", "note": "Its own record lists doubts.", "PBEsol": 1.33, "r²SCAN+rVV10": 1.33, "RPBE": 1.09}, {"member": "Fe", "note": "Its own record lists doubts.", "PBEsol": 1.47, "r²SCAN+rVV10": 1.28, "RPBE": 1.22}, {"member": "In", "note": "Its own record lists doubts.", "PBEsol": 1.01, "r²SCAN+rVV10": 1.04, "RPBE": 0.86}, {"member": "Ir", "note": "Its own record lists doubts.", "PBEsol": 3.4, "r²SCAN+rVV10": 3.55, "RPBE": 3.39}, {"member": "Mg", "note": "Its own record lists doubts.", "PBEsol": 1.46, "r²SCAN+rVV10": 1.41, "RPBE": 1.19}, {"member": "Mn", "note": "Its own record lists doubts.", "PBEsol": 1.33, "r²SCAN+rVV10": 1.46, "RPBE": 1.2}, {"member": "Mo", "note": "Its own record lists doubts.", "PBEsol": 1.34, "r²SCAN+rVV10": 1.35, "RPBE": 1.16}, {"member": "Nb", "note": "Its own record lists doubts.", "PBEsol": 1.43, "r²SCAN+rVV10": 1.46, "RPBE": 1.36}, {"member": "Ni", "note": "Its own record lists doubts.", "PBEsol": 1.81, "r²SCAN+rVV10": 1.82, "RPBE": 1.63}, {"member": "Pd", "note": "Its own record lists doubts.", "PBEsol": 2.42, "r²SCAN+rVV10": 2.47, "RPBE": 2.24}, {"member": "Pt", "note": "Its own record lists doubts.", "PBEsol": 2.92, "r²SCAN+rVV10": 3.02, "RPBE": 2.85}, {"member": "Sn", "note": "Its own record lists doubts.", "PBEsol": 0.88, "r²SCAN+rVV10": 0.93, "RPBE": 0.72}, {"member": "Ta", "note": "Its own record lists doubts.", "PBEsol": 1.77, "r²SCAN+rVV10": 1.78, "RPBE": 1.6}, {"member": "Ti", "note": "Its own record lists doubts.", "PBEsol": 1.79, "r²SCAN+rVV10": 2.27, "RPBE": 1.87}, {"member": "W", "note": "Its own record lists doubts.", "PBEsol": 1.36, "r²SCAN+rVV10": 1.44, "RPBE": 1.17}, {"member": "Zn", "note": "Its own record lists doubts.", "PBEsol": 1.02, "r²SCAN+rVV10": 1.02, "RPBE": 0.78}], "agreement": {"margin": 0.05, "r²SCAN+rVV10 against PBEsol": {"on_each_member's_sign": {"agree": 20, "disagree": 0}, "on_each_pair's_order": {"agree": 158, "disagree": 3, "too_close_to_tell": 29}, "mean_difference": 0.0395, "mean_absolute_difference_as_percent_of_the_mean_size": 4.7, "mean_absolute_difference_in_changes_between_members_as_percent_of_their_mean_size": 19.4}, "RPBE against PBEsol": {"on_each_member's_sign": {"agree": 20, "disagree": 0}, "on_each_pair's_order": {"agree": 160, "disagree": 1, "too_close_to_tell": 29}, "mean_difference": -0.171, "mean_absolute_difference_as_percent_of_the_mean_size": 10.9, "mean_absolute_difference_in_changes_between_members_as_percent_of_their_mean_size": 17.1}}}, {"quantity": "binding per atom, against lone adatoms, in eV", "methods_and_checks": ["Slab DFT in our DFT code, on the lowest flat and heaped clusters that a search with learned potentials and DFT found. Each semilocal method relaxed those, and any hybrid's or VASP's values are single points. A positive binding is a gain. One that breaks or much stretches a bond of the slab counts as reacted, and is used only where no other was found, or where most clusters react. A cluster is heaped if an atom sits on top of others, or stands over 1.2 Å above one and clearly further from the slab, so an upright one counts. Any other is called flat, and can be tilted, puckered or even three-dimensional. Either may be a saddle. This method missed our own marks against measurements. In r²SCAN+rVV10, dimers' binding on metals had a median error of 47% (0.09 eV; always guessing the measured median gives 34%), too strong in 6 of 14, with the right sign in 10 of 11 changes over 0.1 eV. Lone atoms' binding, nearly all on metals, had a median error of 26% (0.53 eV; always guessing the measured median gives 15%), too strong in 21 of 26, with the right sign in 48 of 62 changes over 0.1 eV. Whether the flat cluster of six is the lower gave the observed wetting in 50 of 59 pairs, and wrongly said 'wets' in 9 and 'does not wet' in 0, while guessing that metals alone are wetted gets 50. No nitride, silica or passivated face was among these. The search can miss a form's lowest cluster, and the slab, its mesh or a sheet's cell can be too small. A search of twice the effort from another seed, on 25 random pairs whose surface mostly stays intact, ended over 0.1 eV lower for 8 of 129 structures and as much higher for 1 (by at most 1.2 eV, or 11% of that one's binding against free atoms). It found 6 forms that the first hadn't, and missed 3. With a denser mesh (and a metal one layer thicker) or a wider sheet, the binding per atom of 12 clusters of four against free atoms moved by at most 0.09 eV (2%). Heaped less flat moved by at most 0.11 eV (10% of its mean size), but for one case whose new search missed the lowest heap, by 2.0 eV."], "members": [{"member": "Ag", "note": "Its own record lists doubts.", "PBEsol": 0.13, "r²SCAN+rVV10": 0.16, "RPBE": 0.02}, {"member": "Al", "note": "Its own record lists doubts.", "PBEsol": 0.46, "r²SCAN+rVV10": 0.44, "RPBE": 0.4}, {"member": "Au", "note": "Its own record lists doubts.", "PBEsol": 0.08, "r²SCAN+rVV10": 0.11, "RPBE": -0.01}, {"member": "Co", "note": "Its own record lists doubts.", "PBEsol": 0.16, "r²SCAN+rVV10": 0.32, "RPBE": 0.14}, {"member": "Cu", "note": "Its own record lists doubts.", "PBEsol": 0.23, "r²SCAN+rVV10": 0.27, "RPBE": 0.14}, {"member": "Fe", "note": "Its own record lists doubts.", "PBEsol": 0.35, "r²SCAN+rVV10": 0.34, "RPBE": 0.27}, {"member": "In", "note": "Its own record lists doubts.", "PBEsol": 0.31, "r²SCAN+rVV10": 0.28, "RPBE": 0.21}, {"member": "Ir", "note": "Its own record lists doubts.", "PBEsol": 0.05, "r²SCAN+rVV10": 0.15, "RPBE": 0.01}, {"member": "Mg", "note": "Its own record lists doubts.", "PBEsol": 0.09, "r²SCAN+rVV10": 0.09, "RPBE": 0.09}, {"member": "Mn", "note": "Its own record lists doubts.", "PBEsol": 0.36, "r²SCAN+rVV10": 0.31, "RPBE": 0.24}, {"member": "Mo", "note": "Its own record lists doubts.", "PBEsol": 1.01, "r²SCAN+rVV10": 0.94, "RPBE": 0.89}, {"member": "Nb", "note": "Its own record lists doubts.", "PBEsol": 1.02, "r²SCAN+rVV10": 0.57, "RPBE": 0.75}, {"member": "Ni", "note": "Its own record lists doubts.", "PBEsol": 0.25, "r²SCAN+rVV10": 0.25, "RPBE": 0.17}, {"member": "Pd", "note": "Its own record lists doubts.", "PBEsol": 0.18, "r²SCAN+rVV10": 0.15, "RPBE": 0.1}, {"member": "Pt", "note": "Its own record lists doubts.", "PBEsol": 0.13, "r²SCAN+rVV10": 0.14, "RPBE": 0.08}, {"member": "Rh", "note": "Its own record lists doubts.", "PBEsol": 0.11, "r²SCAN+rVV10": 0.21, "RPBE": 0.09}, {"member": "Ru", "note": "Its own record lists doubts.", "PBEsol": -0.01, "r²SCAN+rVV10": 0.06, "RPBE": -0.05}, {"member": "Sb", "note": "Its own record lists doubts.", "PBEsol": 0.07, "r²SCAN+rVV10": 0.02, "RPBE": 0.03}, {"member": "Sn", "note": "Its own record lists doubts.", "PBEsol": 0.24, "r²SCAN+rVV10": 0.18, "RPBE": 0.13}, {"member": "Ta", "note": "Its own record lists doubts.", "PBEsol": 1.2, "r²SCAN+rVV10": 0.89, "RPBE": 0.98}, {"member": "Ti", "note": "Its own record lists doubts.", "PBEsol": 0.5, "r²SCAN+rVV10": 0.17, "RPBE": 0.33}, {"member": "W", "note": "Its own record lists doubts.", "PBEsol": 1.31, "r²SCAN+rVV10": 1.29, "RPBE": 1.2}, {"member": "Zn", "note": "Its own record lists doubts.", "PBEsol": 0.17, "r²SCAN+rVV10": 0.18, "RPBE": 0.08}], "agreement": {"margin": 0.04, "r²SCAN+rVV10 against PBEsol": {"on_each_member's_sign": {"agree": 21, "disagree": 0, "too_close_to_tell": 2}, "on_each_pair's_order": {"agree": 182, "disagree": 11, "too_close_to_tell": 60}, "mean_difference": -0.0383, "mean_absolute_difference_as_percent_of_the_mean_size": 23.5, "mean_absolute_difference_in_changes_between_members_as_percent_of_their_mean_size": 35.7}, "RPBE against PBEsol": {"on_each_member's_sign": {"agree": 18, "disagree": 0, "too_close_to_tell": 5}, "on_each_pair's_order": {"agree": 207, "disagree": 0, "too_close_to_tell": 46}, "mean_difference": -0.0917, "mean_absolute_difference_as_percent_of_the_mean_size": 25.1, "mean_absolute_difference_in_changes_between_members_as_percent_of_their_mean_size": 17.2}}}, {"quantity": "energy per atom over the bulk metal, in eV", "methods_and_checks": ["Slab DFT in our DFT code, on the lowest flat and heaped clusters that a search with learned potentials and DFT found. Each semilocal method relaxed those, and any hybrid's or VASP's values are single points. A positive binding is a gain. One that breaks or much stretches a bond of the slab counts as reacted, and is used only where no other was found, or where most clusters react. A cluster is heaped if an atom sits on top of others, or stands over 1.2 Å above one and clearly further from the slab, so an upright one counts. Any other is called flat, and can be tilted, puckered or even three-dimensional. Either may be a saddle. This method missed our own marks against measurements. In r²SCAN+rVV10, dimers' binding on metals had a median error of 47% (0.09 eV; always guessing the measured median gives 34%), too strong in 6 of 14, with the right sign in 10 of 11 changes over 0.1 eV. Lone atoms' binding, nearly all on metals, had a median error of 26% (0.53 eV; always guessing the measured median gives 15%), too strong in 21 of 26, with the right sign in 48 of 62 changes over 0.1 eV. Whether the flat cluster of six is the lower gave the observed wetting in 50 of 59 pairs, and wrongly said 'wets' in 9 and 'does not wet' in 0, while guessing that metals alone are wetted gets 50. No nitride, silica or passivated face was among these. The search can miss a form's lowest cluster, and the slab, its mesh or a sheet's cell can be too small. A search of twice the effort from another seed, on 25 random pairs whose surface mostly stays intact, ended over 0.1 eV lower for 8 of 129 structures and as much higher for 1 (by at most 1.2 eV, or 11% of that one's binding against free atoms). It found 6 forms that the first hadn't, and missed 3. With a denser mesh (and a metal one layer thicker) or a wider sheet, the binding per atom of 12 clusters of four against free atoms moved by at most 0.09 eV (2%). Heaped less flat moved by at most 0.11 eV (10% of its mean size), but for one case whose new search missed the lowest heap, by 2.0 eV."], "members": [{"member": "Ag", "note": "Its own record lists doubts.", "PBEsol": -0.32, "r²SCAN+rVV10": -0.21, "RPBE": -0.5}, {"member": "Al", "note": "Its own record lists doubts.", "PBEsol": -0.51, "r²SCAN+rVV10": -0.52, "RPBE": -0.47}, {"member": "Au", "note": "Its own record lists doubts.", "PBEsol": -0.87, "r²SCAN+rVV10": -0.83, "RPBE": -1.12}, {"member": "Co", "note": "Its own record lists doubts.", "PBEsol": 0.47, "r²SCAN+rVV10": 0.4, "RPBE": 0.25}, {"member": "Cu", "note": "Its own record lists doubts.", "PBEsol": 0.0, "r²SCAN+rVV10": 0.05, "RPBE": -0.2}, {"member": "Fe", "note": "Its own record lists doubts.", "PBEsol": 0.62, "r²SCAN+rVV10": 0.6, "RPBE": 0.37}, {"member": "Ir", "note": "Its own record lists doubts.", "PBEsol": -0.34, "r²SCAN+rVV10": -0.43, "RPBE": -0.71}, {"member": "Mg", "note": "Its own record lists doubts.", "PBEsol": -0.49, "r²SCAN+rVV10": -0.46, "RPBE": -0.4}, {"member": "Mo", "note": "Its own record lists doubts.", "PBEsol": 1.05, "r²SCAN+rVV10": 1.07, "RPBE": 0.84}, {"member": "Nb", "note": "Its own record lists doubts.", "PBEsol": 0.78, "r²SCAN+rVV10": 0.79, "RPBE": 0.62}, {"member": "Ni", "note": "Its own record lists doubts.", "PBEsol": 0.01, "r²SCAN+rVV10": 0.1, "RPBE": -0.19}, {"member": "Pd", "note": "Its own record lists doubts.", "PBEsol": -0.77, "r²SCAN+rVV10": -0.72, "RPBE": -1.0}, {"member": "Pt", "note": "Its own record lists doubts.", "PBEsol": -1.11, "r²SCAN+rVV10": -1.16, "RPBE": -1.42}, {"member": "Rh", "note": "Its own record lists doubts.", "PBEsol": -0.52, "r²SCAN+rVV10": -0.59, "RPBE": -0.85}, {"member": "Ru", "note": "Its own record lists doubts.", "PBEsol": 0.4, "r²SCAN+rVV10": 0.28, "RPBE": 0.03}, {"member": "Ta", "note": "Its own record lists doubts.", "PBEsol": 1.11, "r²SCAN+rVV10": 1.2, "RPBE": 0.97}, {"member": "Ti", "note": "Its own record lists doubts.", "PBEsol": 0.38, "r²SCAN+rVV10": 0.29, "RPBE": 0.29}, {"member": "W", "note": "Its own record lists doubts.", "PBEsol": 1.55, "r²SCAN+rVV10": 1.66, "RPBE": 1.37}, {"member": "Zn", "note": "Its own record lists doubts.", "PBEsol": -0.46, "r²SCAN+rVV10": -0.41, "RPBE": -0.55}], "agreement": {"margin": 0.04, "r²SCAN+rVV10 against PBEsol": {"on_each_member's_sign": {"agree": 17, "disagree": 0, "too_close_to_tell": 2}, "on_each_pair's_order": {"agree": 162, "disagree": 0, "too_close_to_tell": 9}, "mean_difference": 0.00684, "mean_absolute_difference_as_percent_of_the_mean_size": 9.9, "mean_absolute_difference_in_changes_between_members_as_percent_of_their_mean_size": 9.7}, "RPBE against PBEsol": {"on_each_member's_sign": {"agree": 16, "disagree": 0, "too_close_to_tell": 3}, "on_each_pair's_order": {"agree": 157, "disagree": 5, "too_close_to_tell": 9}, "mean_difference": -0.192, "mean_absolute_difference_as_percent_of_the_mean_size": 33.2, "mean_absolute_difference_in_changes_between_members_as_percent_of_their_mean_size": 15.6}}}]}